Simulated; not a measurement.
{"formula": "Pd9Si2Sb", "space_group": "P4/mmm", "property": "orbital make-up of the electronic states", "method": {"name": "r²SCAN, with Löwdin's projections of the states", "program": "our DFT code", "known_error": "In our tests on 61 crystals, our DFT code and VASP agreed within 0.05 eV on a centre and 1 point on a share nine times in ten, but another choice of orbitals often changes a share by 10 to 60% of itself, and typically moves a centre by 0.1 eV, or by 0.3 for an early metal's d and 0.7 for a metal's p."}, "notes": ["Our DFT code projects the states on free atoms' orbitals, made orthogonal by Löwdin's method, and our own script averages over energy, so counts and shares are approximate.", "A shell's centre is the mean energy of the middle 80% of its filled states, over all its element's atoms, and its marks are the means around their 10% and 90% points. Its count includes its share of the bonds, so a formally empty shell has one too.", "Energies are from the Fermi level, and states are counted down to −12 eV, or −17 for Si 3p, Sb 5s and Sb 5p. A shell may have gaps between its marks, so its centre is a mean and needn't be a level. Weight in a distant band can pull a mark far out, and the centre too.", "Densities of states are of both spins, and are converged to about 5%, except beside narrow peaks and in dips. Those at the Fermi level are averaged over about 0.1 eV, so beside a steep edge they take in its tail.", "The rest of the states lies in shells that aren't named, such as most elements' outer s, or in no orbital, as between the atoms. Most metals' empty p shells aren't projected on, so their neighbours' counts and shares take in part of that weight.", "These states are calculated without spin–orbit coupling, which would split Sb 5p."], "structure": {"cell": {"a": 3.912, "c": 11.652}, "sites": [["Pd", "1a", 0, 0, 0], ["Pd", "2e", 0, 0.5, 0.5], ["Pd", "2g", 0, 0, 0.3384], ["Pd", "4i", 0, 0.5, 0.1785], ["Si", "2h", 0.5, 0.5, 0.3404], ["Sb", "1c", 0.5, 0.5, 0]], "relaxed_in": "r²SCAN", "starting_structure": "a guess, made by putting other elements into a known structure and scaling its cell"}, "values": {"filled_shells": {"Pd 4d": {"electrons_per_atom": 9.3, "centre_eV": -3.33, "lower_mark_eV": -5.5, "upper_mark_eV": -1.3}, "Si 3p": {"electrons_per_atom": 2.5, "centre_eV": -4.89, "lower_mark_eV": -6.5, "upper_mark_eV": -1.9}, "Sb 5s": {"electrons_per_atom": 1.6, "centre_eV": -10.18, "lower_mark_eV": -12.0, "upper_mark_eV": -1.8}, "Sb 5p": {"electrons_per_atom": 3.0, "centre_eV": -5.26, "lower_mark_eV": -6.9, "upper_mark_eV": -1.8}}, "states_at_the_fermi_level_per_eV_per_atom": 0.31, "mean_states_per_eV_per_atom_in_ranges_from_the_fermi_level": {"−1.5 to 0 eV": 0.64, "−0.3 to 0 eV": 0.2, "0 to 0.3 eV": 0.43, "0 to 1.5 eV": 0.46}, "shares_at_the_fermi_level_percent": {"Pd 4d": 53, "Sb 5p": 15, "Si 3p": 14, "Sb 5s": 1, "the rest": 17}, "states_at_the_fermi_level_per_eV_per_atom_of_its_element": {"Pd 4d": 0.22, "Si 3p": 0.26, "Sb 5s": 0.054, "Sb 5p": 0.55}}, "ground_state": {"method": "r²SCAN", "program": "our DFT code", "energy_above_hull_meV_per_atom": 176, "magnetic_order": "none"}, "notes_on_the_results": {"notes": ["Within 1.5 eV of the Fermi level the density of states, per eV and atom and averaged over about 0.1 eV, is highest (1.29) at the lower end of that range. Within 1.5 eV of the Fermi level it is lowest (0.15) at −0.25 eV."]}, "run_times": {"this_property": ["Our DFT code, r²SCAN single point with density of states (12 atoms, 243 k-points, 1,734-point k-mesh for the density of states): 23 s on 16 vCPUs (AMD EPYC)."]}}